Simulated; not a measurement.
{"formula": "Ca2PdSi3", "space_group": "P6/mmm", "property": "plasma frequency and Fermi velocity", "method": {"name": "r²SCAN", "program": "The DFT code and BoltzTraP2 26.3.1", "known_error": "In our tests on 28 metals, its plasma frequencies missed the measured ones by 13% in the median and were mostly too high, most of all in the magnets Fe and FeSn, at 1.7 and 2.6 times the measured."}, "notes": ["BoltzTraP2 interpolated the bands from 8448 irreducible k-points. The sums over the Fermi surface are at 300 K, without spin–orbit coupling. The plasma frequency is Drude's, unscreened. All electrons are taken to have one mean free path λ, which isn't calculated. Correlations that make electrons heavier are left out."], "structure": {"cell": {"a": 8.225, "c": 4.218}, "sites": [["Ca", "1a", 0, 0, 0], ["Ca", "3f", 0.5, 0, 0], ["Pd", "2d", "1/3", "2/3", 0.5], ["Si", "6m", 0.1651, 0.3302, 0.5]], "relaxed_in": "r²SCAN", "starting_structure": "a guess, made by putting other elements into another crystal's structure, and relaxing or resizing it with learned potentials"}, "values": {"plasma_frequency_eV": 3.26, "rms_fermi_velocity_1e5_m_per_s": 5.95, "resistivity_times_mean_free_path_1e-16_ohm_m2": 29.0, "lowest_plasma_frequency_eV": 2.89, "highest_plasma_frequency_eV": 3.88, "resistivity_times_mean_free_path_along_best_axis_1e-16_ohm_m2": 19.1, "resistivity_times_mean_free_path_along_worst_axis_1e-16_ohm_m2": 39.4}, "ground_state": {"method": "r²SCAN", "program": "dft", "energy_above_hull_meV_per_atom": 0, "magnetic_order": "none"}, "notes_on_the_results": {"notes": ["The plasma frequency is 2.89 eV in the ab plane and 3.88 along c, with a root mean square of 3.26. On their own k-mesh, these sums have 0.24 states per eV and atom at the Fermi level.", "The resistivity times λ is 39.4 × 10⁻¹⁶ Ω m² in the ab plane and 19.1 along c, with a harmonic mean of 29.0."]}, "run_times": {"this_property": ["r²SCAN single point with band energies (12 atoms, 250 k-points, bands at 42 k-points): 19 s on 4 vCPUs (AMD EPYC).", "r²SCAN single point with band energies, 18 runs (12 atoms, 250 k-points): from 9 s (bands at 90 k-points) to 38 s (bands at 1,144 k-points) on 16 vCPUs (AMD EPYC), summing to 6.8 min.", "BoltzTraP2, band interpolation and Boltzmann transport, 6 runs (12 atoms, 6 bands): from 4 s (42 irreducible k-points) to 1.9 min (3,100 irreducible k-points) on 4 vCPUs (AMD EPYC), summing to 2.5 min.", "BoltzTraP2, band interpolation and Boltzmann transport (12 atoms, 6 bands, 8,448 irreducible k-points): 7.2 min on 32 vCPUs (AMD EPYC).", "Together these used 5.8 vCPU-hours."]}}